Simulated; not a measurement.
{"formula": "VMnAs2", "space_group": "Pnnm", "property": "magnetic ground state among collinear orders", "method": {"name": "r²SCAN", "program": "dft", "known_error": "On metals of V to Ni other than oxides and halides in our tests, it told rightly whether a magnet has a net moment or is an antiferromagnet in 82 of 96, made strong magnets' net moments 14% too large on average, and gave moments to 13 of 22 that have no magnetic order. Its competing phases and elements may have used any of our builds. Put on one zero, their energies agreed within 0.13 meV per atom in nine of ten, but about one magnetic run in fifty ended in another state."}, "notes": ["The moments are spins alone, and a site's is that within a sphere whose radius is about 0.4 of its atom's shortest bond.", "The polarisation is averaged over about 0.1 eV.", "Moments that are too large can reverse the polarisation's sign, as they do in iron.", "In our tests r²SCAN made most magnetic metals' net moments too large, a few by over half. A weak moment can be several times too large, and even a large one may not be real."], "caution": "Some of these results are doubtful; see the notes after them.", "values": {"magnetic_order": "ferromagnetic", "kind_of_order_is_decided_in_this_method": true, "net_moment_μB_per_formula_unit": 5.51, "magnetisation_T": 0.95, "site_moments_μB": {"V": 1.75, "Mn": 3.7, "As": -0.15}, "spin_polarisation_at_fermi_level_percent": 22, "list_of_orders": [{"order": "parallel spins", "energy_meV_per_magnetic_atom": 0}, {"order": "spins opposed in none of the Mn–V pairs at 2.92 Å, none of the V–V pairs at 3.56 Å, half of the Mn–V pairs at 3.72 Å and all of the V–V pairs at 6.53 Å", "energy_meV_per_magnetic_atom": 28}, {"order": "spins opposed in half of the Mn–V pairs at 2.92 Å, none of the V–V pairs at 3.56 Å, none of the Mn–V pairs at 3.72 Å and none of the V–V pairs at 6.53 Å", "energy_meV_per_magnetic_atom": 59}, {"order": "spins opposed in all of the Mn–V pairs at 2.92 Å, all of the V–V pairs at 3.56 Å, half of the Mn–V pairs at 3.72 Å and all of the V–V pairs at 6.53 Å", "energy_meV_per_magnetic_atom": 78}, {"order": "Mn opposed to V (spins opposed in all of the Mn–V pairs at 2.92 Å, none of the V–V pairs at 3.56 Å, all of the Mn–V pairs at 3.72 Å and none of the V–V pairs at 6.53 Å)", "energy_meV_per_magnetic_atom": 98}]}, "structure": {"cell": {"a": 5.84, "b": 6.53, "c": 3.563}, "sites": [["V", "2a", 0, 0, 0], ["Mn", "2d", 0, 0.5, 0.5], ["As", "4g", 0.2453, 0.3292, 0]], "relaxed_in": "r²SCAN", "starting_structure": "a guess, made by putting other elements into another crystal's structure, and relaxing or resizing it with learned potentials"}, "ground_state": {"method": "r²SCAN", "program": "dft", "energy_above_hull_meV_per_atom": 9}, "notes_on_the_results": {"notes": ["By their coarse meshes of k-points, the list's energies can be several meV off.", "This is the lowest state found from 15 collinear starts. The list's distances and energies, per V or Mn atom, are from rougher runs with fewer k-points, on the structure relaxed from parallel spins. With the two compared states relaxed and with the full k-points, the best other state lies 8.8 meV per V or Mn atom higher. The best other state turns over less often than the simplest orders do, as with two layers up and two down, or unevenly, as with one spin in four. Against parallel spins, the lowest of the simplest lies at +54 meV per V or Mn atom with the full k-points. The list leaves out further states, from +75 up.", "The best other state, which lay at +28 meV per V or Mn atom in the rougher runs, has relaxed into a structure that differs from the ground state's by a strain of up to 1.7% and shifts of up to 0.09 Å. A start with parallel spins that is relaxed from there reaches no clearly lower form."]}}